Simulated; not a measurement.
{"material": "P4/n SrBr₂(001) on P4/nmm LaOCl(001)", "family": "junctions of semiconductors and insulators", "design": {"substrate": "LaOCl", "film": "SrBr2", "fit": 1}, "method": "One abrupt interface between two stoichiometric slabs in vacuum, at 0 K, with the film strained to the substrate. Indices are on the axes of each space group's standard setting. Each crystal was relaxed beforehand in r²SCAN+rVV10 in VASP. The learned potential PET-MAD ranked its faces and endings, and with D3 chose the arrangement, and but for magnetic metals and some other magnets set the film's thinning and inner displacements and each slab's far face, which DFT holds as they are. r²SCAN+rVV10 in our DFT code (PAW, 480 eV, dipole correction) relaxed up to 6 Å on each side of the interface, and the same atoms of each slab alone, for up to three pairs of endings. The values are those of the pair with the highest work of separation less the cost of its two cuts, which is the potential's less what the bare slabs gain in DFT. Band edges are those of the unstrained bulk crystals in HSE06, plus any spin–orbit shift from r²SCAN in VASP, lined up by the atoms' potentials in each slab's middle, and followed to the interface along any field there.", "check_against_measurements": {"summary": "The valence offsets were compared with published measurements on 103 pairs, whatever face was measured, and the conduction offsets on 40, many of them derived from measured gaps. They were 0.91 and 0.93 eV off (root mean square). Half of the valence offsets were within 0.38 eV, but 19 missed by over 1 eV, and the worst by 3.9 eV. Sorted afterwards, those with a face that is said to be made neutral by a partly filled plane, or with a warning of a field, did no better than predicting no change, and those with a gap of over 6 eV were about 1.2 eV off. The work and the dipole are unchecked. About a fifth of the library was added after this comparison: most of its magnets, ordered alloys and semimetals, every crystal of over 24 atoms, and those with Pr, Nd or a noble gas.", "properties": {"valence offset": {"bar": "missed, with a mean error in a change of 0.92 eV, against a bar of 0.35 and 1.76 for predicting no change", "least_change_taken_as_resolved": "0.95 eV"}, "conduction offset": {"bar": "missed, with a mean error in a change of 0.70 eV, against a bar of 0.35 and 1.42 for predicting no change", "least_change_taken_as_resolved": "0.95 eV"}}}, "warnings": ["Only those faces of SrBr₂ that have small cells were tried, so it may have one of lower energy.", "Nothing tests how far the two crystals would react in time, or whether this interface could be grown. Other faces, endings or oxygen contents can give very different values."], "caution": "Some of these results are doubtful; see the notes after them.", "substrate": {"formula": "LaOCl", "space_group": "P4/nmm", "lattice_lengths_A": [4.099, 4.099, 6.889], "face": "(001)", "cells_in_the_ending": 1, "outer_planes_before_relaxing": "Cl, La at 1.3 Å, O₂ at 2.5 Å", "on_the_relaxed_bare_face": "each element's outermost atom lies at a depth of 0.0 Å for Cl, 1.4 Å for La and 2.6 Å for O", "hse06_gap_eV": 5.6, "r2scan_rvv10_gap_without_spin_orbit_coupling_eV": 4.47, "spin_orbit_coupling_included": true, "bare_ionisation_energy_eV": 8.01, "bare_electron_affinity_eV": 2.41}, "film": {"formula": "SrBr2", "space_group": "P4/n", "lattice_lengths_A": [11.598, 11.598, 7.085], "face": "(001)", "cells_in_the_ending": 1, "outer_planes_before_relaxing": "Br, Br₄ at 0.9 Å, Sr₄ at 1.8 Å, SrBr₄ at 2.7 Å (the cut goes through a plane of Br₂, and leaves it partly filled, with Br)", "on_the_relaxed_bare_face": "each element's outermost atom lies at a depth of 0.0 Å for Br and 1.8 Å for Sr", "note": "The lattice lengths are the unstrained crystal's, and the bare levels the strained film's.", "hse06_gap_eV": 5.51, "r2scan_rvv10_gap_without_spin_orbit_coupling_eV": 5.03, "spin_orbit_coupling_included": true, "bare_ionisation_energy_eV": 7.29, "bare_electron_affinity_eV": 1.78}, "fit": "1 cell of SrBr₂(001) on 8 of LaOCl(001), with [010] along [110], in 134.4 Å² and 234 atoms; the film is strained by +0.0% and +0.0% in the plane and +0.1% along its normal", "values": {"valence_offset_eV": 0.81, "conduction_offset_eV": 0.71, "work_of_separation_J_per_m2": 0.4, "shortest_distance_across_A": 2.77, "interface_dipole_eV": 0.08, "alignment": "staggered (type II), with the lower conduction edge in LaOCl and the higher valence edge in SrBr₂"}, "standard_errors": {}, "definitions": {"valence_offset_eV": "The film's valence edge less the substrate's.", "conduction_offset_eV": "The film's conduction edge less the substrate's.", "work_of_separation_J_per_m2": "The energy to part the interface into two relaxed slabs, with the film still strained.", "shortest_distance_across_A": "The shortest distance between an atom of the substrate and one of the film.", "interface_dipole_eV": "How far joining raises the film's levels against the substrate's, from where a common vacuum level puts them."}, "search": ["the learned potential PET-MAD, with D3's dispersion, relaxed 32 placings, and has a work of separation of 0.43 J/m² for this one", "LaOCl ends, before relaxing and in one cell of its face, in Cl, La at 1.3 Å, O₂ at 2.5 Å", "SrBr₂ ends, before relaxing and in one cell of its face, in Br, Br₄ at 0.9 Å, Sr₄ at 1.8 Å, SrBr₄ at 2.7 Å (the cut goes through a plane of Br₂, and leaves it partly filled, with Br)"], "other_endings": [], "bonding": "shortest distance across 2.77 Å (Sr–Cl, the film's atom first); contacts within 1.17 times their covalent radii and 0.7 Å of both atoms' shortest: Sr–Cl 3.7 per nm² at 2.77–3.15 Å, Br–La 5.2 per nm² at 3.06–3.57 Å", "structure": {"cell_A": [[8.198, 8.198, 0.0], [-8.198, 8.198, 0.0], [0.0, 0.0, 56.0]], "symbols": "Cl La O O La Cl Cl La O O La Cl Cl La O O La Cl Cl La O O La Cl Cl La O O La Cl Cl La O O La Cl Cl La O O La Cl Cl La O O La Cl Cl La O O La Cl Cl La O O La Cl Cl La O O La Cl Cl La O O La Cl Cl La O O La Cl Cl La O O La Cl Cl La O O La Cl Cl La O O La Cl Cl La O O La Cl Cl La O O La Cl Cl La O O La Cl Cl La O O La Cl Cl La O O La Cl Cl La O O La Cl Cl La O O La Cl Cl La O O La Cl Br Br Br Br Br Sr Sr Sr Sr Sr Br Br Br Br Br Br Br Br Br Br Sr Sr Sr Sr Sr Br Br Br Br Br Br Br Br Br Br Sr Sr Sr Sr Sr Br Br Br Br Br Br Br Br Br Br Sr Sr Sr Sr Sr Br Br Br Br Br Br Br Br Br Br Sr Sr Sr Sr Sr Br Br Br Br Br Br Br Br Br Br Sr Sr Sr Sr Sr Br Br Br Br Br", "substrate_atoms": 144, "positions_from_the_learned_potential_A": [[-2.05, 4.1, 7.23], [-4.1, 6.15, 8.65], [-4.09, 4.1, 9.86], [-2.05, 6.15, 9.86], [-2.05, 4.1, 11.07], [-4.1, 6.15, 12.42], [-2.05, 4.1, 14.22], [-4.1, 6.15, 15.55], [-4.1, 4.1, 16.77], [-2.05, 6.15, 16.77], [-2.05, 4.1, 17.98], [-4.1, 6.15, 19.31], [-2.05, 4.1, 21.11], [-4.1, 6.16, 22.55], [4.09, 12.28, 23.73], [-2.03, 6.13, 23.69], [-2.07, 4.09, 24.95], [-4.05, 6.17, 26.12], [-2.05, 8.2, 7.23], [-4.1, 10.25, 8.65], [-4.09, 8.2, 9.86], [-2.05, 10.25, 9.86], [-2.05, 8.2, 11.07], [-4.1, 10.25, 12.42], [-2.05, 8.2, 14.22], [-4.1, 10.25, 15.55], [-4.1, 8.2, 16.77], [-2.05, 10.25, 16.77], [-2.05, 8.2, 17.98], [-4.1, 10.25, 19.31], [-2.05, 8.2, 21.11], [-4.08, 10.22, 22.49], [-4.08, 8.23, 23.74], [-2.0, 10.24, 23.66], [-1.99, 8.19, 24.95], [-3.48, 10.4, 26.43], [-6.15, 8.2, 7.23], [0.0, 2.05, 8.65], [-8.19, 8.2, 9.86], [-6.14, 10.25, 9.86], [-6.15, 8.2, 11.07], [0.0, 2.05, 12.42], [-6.15, 8.2, 14.22], [0.0, 2.05, 15.55], [0.0, 0.0, 16.77], [2.05, 2.05, 16.77], [-6.15, 8.2, 17.98], [0.0, 2.05, 19.31], [-6.15, 8.2, 21.11], [-0.0, 2.04, 22.5], [-8.18, 8.2, 23.68], [-6.13, 10.22, 23.78], [-6.15, 8.19, 24.97], [2.06, 3.74, 27.56], [2.05, 4.1, 7.23], [0.0, 6.15, 8.65], [0.01, 4.1, 9.86], [2.05, 6.15, 9.86], [2.05, 4.1, 11.07], [0.0, 6.15, 12.42], [2.05, 4.1, 14.22], [0.0, 6.15, 15.55], [0.0, 4.1, 16.77], [2.05, 6.15, 16.77], [2.05, 4.1, 17.98], [0.0, 6.15, 19.31], [2.05, 4.1, 21.11], [-0.03, 6.12, 22.46], [-0.02, 4.06, 23.72], [2.06, 6.15, 23.59], [2.09, 4.15, 24.85], [0.1, 6.12, 26.2], [2.05, 8.2, 7.23], [0.0, 10.25, 8.65], [0.01, 8.2, 9.86], [2.05, 10.25, 9.86], [2.05, 8.2, 11.07], [0.0, 10.25, 12.42], [2.05, 8.2, 14.22], [0.0, 10.25, 15.55], [0.0, 8.2, 16.77], [2.05, 10.25, 16.77], [2.05, 8.2, 17.98], [0.0, 10.25, 19.31], [2.05, 8.2, 21.11], [0.01, 10.25, 22.45], [-0.0, 8.19, 23.66], [2.05, 10.26, 23.67], [2.04, 8.17, 24.81], [0.14, 10.2, 26.39], [2.05, 12.3, 7.23], [0.0, 14.35, 8.65], [0.01, 12.3, 9.86], [-6.14, 6.15, 9.86], [2.05, 12.3, 11.07], [0.0, 14.35, 12.42], [2.05, 12.3, 14.22], [0.0, 14.35, 15.55], [0.0, 12.3, 16.77], [-6.15, 6.15, 16.77], [2.05, 12.3, 17.98], [0.0, 14.35, 19.31], [2.05, 12.3, 21.11], [0.04, 14.37, 22.45], [0.04, 12.32, 23.7], [-6.16, 6.16, 23.74], [2.04, 12.29, 24.96], [-0.27, 14.48, 26.35], [-2.05, 12.3, 7.23], [4.1, 6.15, 8.65], [-4.09, 12.3, 9.86], [-2.05, 14.35, 9.86], [-2.05, 12.3, 11.07], [4.1, 6.15, 12.42], [-2.05, 12.3, 14.22], [4.1, 6.15, 15.55], [4.1, 4.1, 16.77], [6.15, 6.15, 16.77], [-2.05, 12.3, 17.98], [4.1, 6.15, 19.31], [-2.05, 12.3, 21.11], [4.1, 6.14, 22.38], [-4.06, 12.29, 23.64], [-2.04, 14.34, 23.57], [-2.02, 12.34, 24.82], [4.17, 6.24, 26.25], [6.15, 8.2, 7.23], [4.1, 10.25, 8.65], [4.1, 8.2, 9.86], [-2.05, 2.05, 9.86], [6.15, 8.2, 11.07], [4.1, 10.25, 12.42], [6.15, 8.2, 14.22], [4.1, 10.25, 15.55], [4.1, 8.2, 16.77], [-2.05, 2.05, 16.77], [6.15, 8.2, 17.98], [4.1, 10.25, 19.31], [6.15, 8.2, 21.11], [4.08, 10.27, 22.44], [4.07, 8.2, 23.58], [6.12, 10.26, 23.7], [6.08, 8.15, 24.81], [3.85, 9.99, 26.39], [0.13, 10.37, 48.77], [3.21, 8.67, 47.54], [1.71, 5.05, 47.51], [-2.98, 12.07, 47.54], [6.72, 7.48, 47.52], [5.6, 10.27, 46.58], [0.27, 7.94, 46.93], [-5.37, 10.46, 46.58], [-0.04, 12.8, 46.93], [4.22, 6.27, 45.98], [-1.6, 5.3, 45.91], [-2.97, 8.7, 45.85], [-6.36, 7.23, 45.91], [3.21, 12.03, 45.85], [0.12, 10.37, 45.08], [0.12, 2.17, 45.22], [1.76, 7.27, 44.24], [3.23, 3.87, 44.09], [-1.52, 13.47, 44.24], [5.21, 8.66, 44.09], [-3.98, 6.27, 44.12], [2.64, 10.28, 43.3], [0.19, 4.73, 43.35], [-2.4, 10.46, 43.3], [0.05, 16.01, 43.35], [-3.02, 3.77, 42.46], [-1.48, 7.23, 42.46], [-4.94, 8.77, 42.46], [1.72, 13.5, 42.46], [0.12, 10.37, 41.55], [0.12, 2.17, 41.55], [3.26, 8.77, 40.65], [1.72, 5.31, 40.65], [-3.02, 11.96, 40.65], [6.72, 7.23, 40.65], [5.77, 10.48, 39.77], [0.01, 7.82, 39.77], [-5.53, 10.25, 39.77], [0.23, 12.91, 39.77], [4.22, 6.27, 39.01], [-1.55, 5.28, 38.76], [-3.0, 8.69, 38.76], [-6.41, 7.25, 38.76], [3.24, 12.04, 38.76], [0.12, 10.37, 38.01], [0.12, 2.17, 38.01], [1.79, 7.25, 37.25], [3.24, 3.84, 37.25], [-1.55, 13.48, 37.25], [5.2, 8.69, 37.25], [-3.98, 6.27, 37.0], [2.66, 10.25, 36.24], [0.23, 4.71, 36.24], [-2.42, 10.48, 36.24], [0.01, 16.02, 36.24], [-3.02, 3.77, 35.36], [-1.48, 7.23, 35.36], [-4.94, 8.77, 35.36], [1.72, 13.5, 35.36], [0.12, 10.37, 34.46], [0.12, 2.17, 34.46], [3.26, 8.77, 33.55], [1.72, 5.31, 33.55], [-3.02, 11.96, 33.55], [6.72, 7.23, 33.55], [5.82, 10.51, 32.66], [-0.02, 7.85, 32.68], [-5.61, 10.19, 32.71], [0.19, 12.86, 32.66], [4.23, 6.28, 32.02], [-1.58, 5.34, 31.73], [-3.12, 8.66, 31.74], [-6.53, 7.15, 31.61], [3.26, 11.96, 31.68], [0.06, 10.34, 30.74], [0.11, 2.2, 30.72], [1.84, 7.29, 30.14], [3.28, 3.85, 30.49], [-1.59, 13.45, 30.09], [5.22, 8.66, 30.15], [-4.06, 6.22, 29.86], [2.76, 10.19, 29.2], [0.15, 4.95, 29.17], [-2.68, 10.46, 29.28], [-0.11, 15.95, 29.11], [-2.57, 3.94, 28.36], [-1.73, 7.72, 28.45], [-5.53, 8.46, 28.28], [1.87, 12.86, 28.3], [-0.37, 1.65, 26.64]], "relaxed_positions_A": [[-2.05, 4.1, 7.23], [-4.1, 6.15, 8.65], [-4.09, 4.1, 9.86], [-2.05, 6.15, 9.86], [-2.05, 4.1, 11.07], [-4.1, 6.15, 12.42], [-2.05, 4.1, 14.22], [-4.1, 6.15, 15.55], [-4.1, 4.1, 16.77], [-2.05, 6.15, 16.77], [-2.05, 4.1, 17.98], [-4.1, 6.15, 19.31], [-2.05, 4.1, 21.11], [-4.1, 6.16, 22.53], [4.09, 12.28, 23.72], [-2.04, 6.13, 23.68], [-2.06, 4.09, 24.93], [-4.05, 6.17, 26.12], [-2.05, 8.2, 7.23], [-4.1, 10.25, 8.65], [-4.09, 8.2, 9.86], [-2.05, 10.25, 9.86], [-2.05, 8.2, 11.07], [-4.1, 10.25, 12.42], [-2.05, 8.2, 14.22], [-4.1, 10.25, 15.55], [-4.1, 8.2, 16.77], [-2.05, 10.25, 16.77], [-2.05, 8.2, 17.98], [-4.1, 10.25, 19.31], [-2.05, 8.2, 21.11], [-4.08, 10.22, 22.47], [-4.08, 8.23, 23.73], [-2.01, 10.25, 23.65], [-2.0, 8.2, 24.93], [-3.48, 10.4, 26.43], [-6.15, 8.2, 7.23], [0.0, 2.05, 8.65], [-8.19, 8.2, 9.86], [-6.14, 10.25, 9.86], [-6.15, 8.2, 11.07], [0.0, 2.05, 12.42], [-6.15, 8.2, 14.22], [0.0, 2.05, 15.55], [0.0, 0.0, 16.77], [2.05, 2.05, 16.77], [-6.15, 8.2, 17.98], [0.0, 2.05, 19.31], [-6.15, 8.2, 21.11], [0.0, 2.04, 22.49], [-8.18, 8.2, 23.67], [-6.13, 10.22, 23.77], [-6.16, 8.18, 24.95], [2.07, 3.76, 27.57], [2.05, 4.1, 7.23], [0.0, 6.15, 8.65], [0.01, 4.1, 9.86], [2.05, 6.15, 9.86], [2.05, 4.1, 11.07], [0.0, 6.15, 12.42], [2.05, 4.1, 14.22], [0.0, 6.15, 15.55], [0.0, 4.1, 16.77], [2.05, 6.15, 16.77], [2.05, 4.1, 17.98], [0.0, 6.15, 19.31], [2.05, 4.1, 21.11], [-0.03, 6.13, 22.44], [-0.02, 4.06, 23.71], [2.05, 6.15, 23.58], [2.09, 4.15, 24.84], [0.09, 6.11, 26.2], [2.05, 8.2, 7.23], [0.0, 10.25, 8.65], [0.01, 8.2, 9.86], [2.05, 10.25, 9.86], [2.05, 8.2, 11.07], [0.0, 10.25, 12.42], [2.05, 8.2, 14.22], [0.0, 10.25, 15.55], [0.0, 8.2, 16.77], [2.05, 10.25, 16.77], [2.05, 8.2, 17.98], [0.0, 10.25, 19.31], [2.05, 8.2, 21.11], [0.01, 10.25, 22.44], [-0.01, 8.19, 23.65], [2.05, 10.26, 23.66], [2.05, 8.17, 24.81], [0.15, 10.2, 26.38], [2.05, 12.3, 7.23], [0.0, 14.35, 8.65], [0.01, 12.3, 9.86], [-6.14, 6.15, 9.86], [2.05, 12.3, 11.07], [0.0, 14.35, 12.42], [2.05, 12.3, 14.22], [0.0, 14.35, 15.55], [0.0, 12.3, 16.77], [-6.15, 6.15, 16.77], [2.05, 12.3, 17.98], [0.0, 14.35, 19.31], [2.05, 12.3, 21.11], [0.04, 14.36, 22.43], [0.03, 12.32, 23.69], [-6.16, 6.16, 23.73], [2.05, 12.28, 24.94], [-0.28, 14.48, 26.34], [-2.05, 12.3, 7.23], [4.1, 6.15, 8.65], [-4.09, 12.3, 9.86], [-2.05, 14.35, 9.86], [-2.05, 12.3, 11.07], [4.1, 6.15, 12.42], [-2.05, 12.3, 14.22], [4.1, 6.15, 15.55], [4.1, 4.1, 16.77], [6.15, 6.15, 16.77], [-2.05, 12.3, 17.98], [4.1, 6.15, 19.31], [-2.05, 12.3, 21.11], [4.1, 6.14, 22.37], [-4.07, 12.29, 23.63], [-2.04, 14.35, 23.56], [-2.03, 12.34, 24.81], [4.16, 6.25, 26.22], [6.15, 8.2, 7.23], [4.1, 10.25, 8.65], [4.1, 8.2, 9.86], [-2.05, 2.05, 9.86], [6.15, 8.2, 11.07], [4.1, 10.25, 12.42], [6.15, 8.2, 14.22], [4.1, 10.25, 15.55], [4.1, 8.2, 16.77], [-2.05, 2.05, 16.77], [6.15, 8.2, 17.98], [4.1, 10.25, 19.31], [6.15, 8.2, 21.11], [4.09, 10.27, 22.43], [4.07, 8.2, 23.57], [6.12, 10.26, 23.69], [6.08, 8.16, 24.8], [3.84, 9.99, 26.39], [0.13, 10.38, 48.76], [3.21, 8.67, 47.54], [1.71, 5.06, 47.51], [-2.98, 12.08, 47.54], [6.72, 7.48, 47.51], [5.6, 10.28, 46.57], [0.27, 7.95, 46.93], [-5.37, 10.47, 46.58], [-0.04, 12.81, 46.93], [4.21, 6.27, 45.97], [-1.6, 5.3, 45.91], [-2.97, 8.71, 45.85], [-6.37, 7.24, 45.9], [3.21, 12.03, 45.84], [0.12, 10.37, 45.07], [0.12, 2.17, 45.21], [1.76, 7.27, 44.24], [3.23, 3.88, 44.08], [-1.53, 13.47, 44.24], [5.2, 8.66, 44.08], [-3.98, 6.27, 44.11], [2.63, 10.28, 43.29], [0.19, 4.73, 43.35], [-2.4, 10.47, 43.29], [0.05, 16.01, 43.34], [-3.02, 3.77, 42.45], [-1.48, 7.23, 42.45], [-4.94, 8.77, 42.45], [1.72, 13.51, 42.45], [0.12, 10.37, 41.55], [0.12, 2.17, 41.55], [3.26, 8.77, 40.65], [1.72, 5.31, 40.65], [-3.02, 11.97, 40.65], [6.72, 7.23, 40.65], [5.77, 10.48, 39.77], [0.0, 7.82, 39.77], [-5.54, 10.25, 39.77], [0.23, 12.91, 39.77], [4.22, 6.27, 39.01], [-1.55, 5.29, 38.76], [-3.0, 8.7, 38.76], [-6.41, 7.25, 38.76], [3.23, 12.04, 38.76], [0.12, 10.37, 38.0], [0.12, 2.17, 38.0], [1.79, 7.25, 37.25], [3.23, 3.84, 37.25], [-1.55, 13.48, 37.25], [5.2, 8.7, 37.25], [-3.98, 6.27, 37.0], [2.66, 10.25, 36.24], [0.23, 4.71, 36.24], [-2.43, 10.48, 36.24], [0.0, 16.02, 36.24], [-3.02, 3.77, 35.36], [-1.48, 7.23, 35.36], [-4.94, 8.77, 35.36], [1.72, 13.51, 35.36], [0.12, 10.37, 34.45], [0.12, 2.17, 34.45], [3.26, 8.77, 33.55], [1.72, 5.31, 33.55], [-3.02, 11.97, 33.55], [6.72, 7.23, 33.55], [5.83, 10.51, 32.63], [-0.02, 7.85, 32.65], [-5.62, 10.18, 32.69], [0.18, 12.85, 32.64], [4.24, 6.28, 32.0], [-1.57, 5.34, 31.73], [-3.12, 8.66, 31.75], [-6.53, 7.15, 31.62], [3.25, 11.97, 31.69], [0.05, 10.34, 30.73], [0.11, 2.2, 30.71], [1.84, 7.29, 30.13], [3.28, 3.85, 30.5], [-1.6, 13.45, 30.08], [5.23, 8.66, 30.14], [-4.06, 6.22, 29.84], [2.77, 10.21, 29.18], [0.13, 4.96, 29.13], [-2.7, 10.45, 29.27], [-0.09, 15.94, 29.09], [-2.59, 3.92, 28.37], [-1.72, 7.71, 28.46], [-5.51, 8.48, 28.31], [1.85, 12.88, 28.31], [-0.37, 1.66, 26.65]], "largest_force_eV_per_A": 0.074}, "notes_on_the_results": {"warnings": ["SrBr₂'s bare levels, and so the dipole, are those of its partly filled plane, and may be far from a real surface's. So may the line-up, where the crystals hardly bond.", "The joined cell has rearranged, moving an atom of Cl in LaOCl by 3.0 Å, and another search could end elsewhere.", "The crystals have begun to react or mix, and the values include that. These atoms have lost at least half of their shortest bonds to their own crystal, and are bonded to the other: 1 Cl of LaOCl (from La to Sr) and 1 Br of SrBr₂ (from Sr to La)."]}, "run_times": ["structure search with the learned potential PET-MAD and D3 (234 atoms): 515 s on 16 vCPUs (AMD EPYC).", "r²SCAN+rVV10 potentials and edges of a bulk crystal in our DFT code, 2 runs (6 to 30 atoms): 6 to 19 s each on 16 vCPUs (AMD EPYC, Intel Xeon).", "HSE06 band edges of a bulk crystal in our DFT code (6 atoms): 8 s on 16 vCPUs (AMD EPYC).", "HSE06 band edges of a bulk crystal in our DFT code (30 atoms): 23 s on 60 vCPUs (AMD EPYC).", "r²SCAN+rVV10 relaxation of a slab in our DFT code, 3 runs (90 to 234 atoms): 39 to 785 s each on 16 vCPUs (AMD EPYC).", "r²SCAN+rVV10 single point of a slab in our DFT code, 3 runs (90 to 234 atoms): 55 to 427 s each on 16 vCPUs (AMD EPYC, Intel Xeon)."]}